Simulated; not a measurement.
{"material": "P6₃/mcm Ti₅Si₃(10-10) on C2/c Bi₂Ti₄O₁₁(100)", "family": "metals on semiconductors and insulators", "design": {"substrate": "Bi2Ti4O11", "film": "Ti5Si3", "fit": 1}, "method": "One abrupt interface between two stoichiometric slabs in vacuum, at 0 K, with the film strained to the substrate. Indices are on the axes of each space group's standard setting. Each crystal was relaxed beforehand in r²SCAN+rVV10 in VASP. The learned potential PET-MAD ranked its faces and endings, and with D3 chose the arrangement, and but for magnetic metals and some other magnets set the film's thinning and inner displacements and each slab's far face, which DFT holds as they are. r²SCAN+rVV10 in our DFT code (PAW, 480 eV, dipole correction) relaxed up to 6 Å on each side of the interface, and the same atoms of each slab alone, for up to three pairs of endings. The values are those of the pair with the highest work of separation less the cost of its two cuts, which is the potential's less what the bare slabs gain in DFT. Band edges are those of the unstrained bulk crystals in HSE06, plus any spin–orbit shift from r²SCAN in VASP, lined up by the atoms' potentials in each slab's middle, and followed to the interface along any field there.", "check_against_measurements": {"summary": "The barriers were compared with published measurements on 249 pairs, whatever face was measured and with a pair's two barriers related by its measured gap, and were 0.45 eV off for electrons and 0.53 for holes (root mean square), with the largest misses on wide gaps. Their differences between two substrates under one metal beat predicting none, though for electrons only narrowly without the gaps of over 5 eV, but those between two metals on one substrate didn't: they were 0.44 eV off against 0.38, though 70% of those measured at 0.2 eV or more had the right sign. The works were compared with those of 62 pairs, mostly from liquid drops on ceramics or glass and then raised by 28% (the median by which the solid metals' calculated surface energies exceed their liquids' measured surface tensions), and were 0.76 J/m² too high on average, most of all on nitrides, SiC and diamond, and their differences were worse than predicting none (1.04 against 0.54 J/m²). The dipole is unchecked. Where two metals' barriers were calculated to differ by 0.65 eV or more, the measured difference was typically a third of that, so a ranking of metals is the calculation's, and may not hold in real contacts. The 25 electron barriers that were calculated at 0.6 eV or less, with 1.5 eV or more for holes, were 0.5 eV too low on average. About a fifth of the library was added after this comparison: most of its magnets, ordered alloys and semimetals, every crystal of over 24 atoms, and those with Pr, Nd or a noble gas. Eleven electron barriers with those metals, seven of them Cr's, were then 0.77 eV off, or 0.43 without Cr on BN, which was 2.2 eV too low. Three more were stopped unfinished.", "properties": {"electron barrier": {"bar": "missed, with an error in a change of substrate of 0.63 eV, against a bar of 0.40 and 1.31 for predicting no change", "least_change_taken_as_resolved": "0.65 eV"}, "hole barrier": {"bar": "missed, with an error in a change of substrate of 0.80 eV, against a bar of 0.40 and 1.71 for predicting no change", "least_change_taken_as_resolved": "0.8 eV"}}, "failed": {"a barrier's change between two metals on one substrate": "an error of 0.44 eV, against a bar of 0.40 and 0.38 for predicting no change", "work of separation": "an error in a change of 1.04 J/m², against a bar of 0.45 and 0.54 for predicting no change"}}, "known_limit": "Against measurements of liquid metals on crystals with a gap, this method's works of separation did worse than predicting no change. They are those of ideal, clean faces, and can be many times the measured ones, above all on diamond, SiC and nitrides. Our DFT code often warns that a k-mesh, which is shifted off Γ, lacks the crystal's symmetry. For 107 bulk crystals with that warning, the HSE06 gaps were within 0.1 eV of VASP's. Its effect on the slabs is untested.", "warnings": ["Only those faces of Bi₂Ti₄O₁₁ that have small cells were tried, so it may have one of lower energy.", "Nothing tests how far the two crystals would react in time, or whether this interface could be grown. Other faces, endings or oxygen contents can give very different values."], "caution": "Some of these results are doubtful; see the notes after them.", "substrate": {"formula": "Bi2Ti4O11", "space_group": "C2/c", "lattice_lengths_A": [14.6, 3.801, 14.941], "face": "(100)", "cells_in_the_ending": 1, "outer_planes_before_relaxing": "BiO, O at 0.8 Å, O at 1.3 Å, BiO at 2.1 Å (the cut goes through a plane of Bi₂O₂, and leaves it partly filled, with BiO)", "on_the_relaxed_bare_face": "each element's outermost atom lies at a depth of 0.0 Å for O, 0.2 Å for Bi and 2.5 Å for Ti", "hse06_gap_eV": 3.56, "r2scan_rvv10_gap_without_spin_orbit_coupling_eV": 2.52, "spin_orbit_coupling_included": true, "bare_ionisation_energy_eV": 7.04, "bare_electron_affinity_eV": 3.48}, "film": {"formula": "Ti5Si3", "space_group": "P6_3/mcm", "lattice_lengths_A": [7.44, 7.44, 5.104], "face": "(10-10)", "cells_in_the_ending": 1, "outer_planes_before_relaxing": "Ti₂, Ti₂ at 0.5 Å, Si₂ at 0.9 Å, Si₂ at 2.3 Å", "on_the_relaxed_bare_face": "each element's outermost atom lies at a depth of 0.0 Å for Ti and 0.6 Å for Si", "note": "The lattice lengths are the unstrained crystal's, and the bare levels the strained film's.", "bare_work_function_eV": 3.7}, "fit": "3 cells of Ti₅Si₃(10-10) on 2 of Bi₂Ti₄O₁₁(100), with [1-210] along [010], in 113.6 Å² and 300 atoms; the film is strained by +2.2% and −2.4% in the plane and −0.3% along its normal", "values": {"electron_barrier_eV": 0.47, "hole_barrier_eV": 3.09, "work_of_separation_J_per_m2": 3.06, "shortest_distance_across_A": 1.89, "interface_dipole_eV": -0.25}, "standard_errors": {"electron_barrier_eV": 0.2, "hole_barrier_eV": 0.2, "interface_dipole_eV": 0.2}, "definitions": {"electron_barrier_eV": "The substrate's conduction edge less the Fermi level.", "hole_barrier_eV": "The Fermi level less the substrate's valence edge.", "work_of_separation_J_per_m2": "The energy to part the interface into two relaxed slabs, with the film still strained.", "shortest_distance_across_A": "The shortest distance between an atom of the substrate and one of the film.", "interface_dipole_eV": "How far joining raises the film's levels against the substrate's, from where a common vacuum level puts them.", "standard_errors": "Rough allowances for tied endings, a field in a slab, charge in r²SCAN's bands or a semimetal's gap on the k-mesh. They aren't statistical, and leave out the method's own error."}, "search": ["the learned potential PET-MAD, with D3's dispersion, relaxed 30 placings of 3 pairs of endings, and has a work of separation of 2.94 J/m² for this one", "Bi₂Ti₄O₁₁ ends, before relaxing and in one cell of its face, in BiO, O at 0.8 Å, O at 1.3 Å, BiO at 2.1 Å (the cut goes through a plane of Bi₂O₂, and leaves it partly filled, with BiO)", "Ti₅Si₃ ends, before relaxing and in one cell of its face, in Ti₂, Ti₂ at 0.5 Å, Si₂ at 0.9 Å, Si₂ at 2.3 Å"], "other_endings": ["in the same DFT with Ti₅Si₃ ending in Ti₂Si₂, Ti₂ at 1.6 Å, Ti₂ at 2.1 Å, Si₂ at 2.5 Å, which ranks 1.54 J/m² behind: electron barrier 0.42 eV, hole barrier 3.14 eV, dipole +0.04 eV and work of separation 1.52 J/m², with a bare work function of 3.94 eV for Ti₅Si₃ and Si–O nearest across (its joined cell's furthest atom, of O, moved 2.09 Å; less sure, for charge in r²SCAN's own bands, a rearranged joined cell and the start of a reaction or of mixing)"], "bonding": "shortest distance across 1.89 Å (Ti–O, the film's atom first); contacts within 1.17 times their covalent radii and 0.7 Å of both atoms' shortest: Ti–O 14.1 per nm² at 1.89–2.24 Å, Si–Bi 2.6 per nm² at 2.67–2.84 Å, Ti–Bi 4.4 per nm² at 2.70–2.90 Å", "structure": {"cell_A": [[7.603, 0.0, 0.0], [0.0, 14.941, 0.0], [0.0, 0.0, 50.4]], "symbols": "Bi O O O O Bi Ti Ti O O O O Ti Ti O O O O O O Ti Ti O O O O Ti Ti Bi Bi O O O O O O O O Bi Bi Ti Ti O O O O Ti Ti O O O O O O Ti Ti O O O O Ti Ti Bi Bi O O O O O O O O Bi Bi Ti Ti O O O O Ti Ti O O O O O O Ti Ti O O O O Ti Ti Bi O O O O Bi Bi O O O O Bi Ti Ti O O O O Ti Ti O O O O O O Ti Ti O O O O Ti Ti Bi Bi O O O O O O O O Bi Bi Ti Ti O O O O Ti Ti O O O O O O Ti Ti O O O O Ti Ti Bi Bi O O O O O O O O Bi Bi Ti Ti O O O O Ti Ti O O O O O O Ti Ti O O O O Ti Ti Bi O O O O Bi Ti Ti Si Si Ti Ti Ti Ti Si Si Si Si Ti Ti Ti Ti Ti Ti Si Si Ti Ti Ti Ti Si Si Si Si Ti Ti Ti Ti Ti Ti Si Si Ti Ti Ti Ti Si Si Si Si Ti Ti Ti Ti Ti Ti Si Si Ti Ti Ti Ti Si Si Si Si Ti Ti Ti Ti Ti Ti Si Si Ti Ti Ti Ti Si Si Si Si Ti Ti Ti Ti Ti Ti Si Si Ti Ti Ti Ti Si Si Si Si Ti Ti Ti Ti", "substrate_atoms": 204, "positions_from_the_learned_potential_A": [[2.53, 13.51, 7.5], [0.9, 12.09, 7.38], [0.99, 0.03, 8.17], [2.89, 9.57, 8.6], [2.82, 12.54, 9.36], [0.7, 11.03, 9.19], [2.82, 8.24, 9.86], [0.94, 0.49, 9.94], [2.86, 0.28, 10.09], [0.94, 7.75, 9.78], [2.84, 6.33, 10.69], [0.95, 13.8, 10.93], [2.84, 13.6, 11.26], [0.95, 6.22, 11.21], [2.84, 9.29, 11.29], [0.96, 2.05, 10.95], [2.93, 11.91, 11.99], [0.91, 4.56, 11.96], [0.94, 7.16, 12.7], [2.85, 14.48, 12.82], [0.95, 2.81, 12.56], [2.84, 10.31, 12.82], [0.96, 10.12, 13.16], [2.85, 2.56, 13.0], [0.94, 1.19, 14.0], [2.86, 8.66, 14.0], [0.98, 8.39, 14.11], [2.82, 0.92, 14.11], [0.69, 12.9, 14.57], [3.11, 5.43, 14.57], [0.98, 3.97, 14.66], [2.82, 11.44, 14.66], [0.9, 6.82, 15.34], [2.9, 14.29, 15.34], [1.0, 9.3, 15.91], [2.8, 1.83, 15.91], [0.92, 12.15, 16.59], [2.88, 4.68, 16.59], [1.21, 3.22, 16.68], [2.6, 10.69, 16.68], [0.92, 7.73, 17.13], [2.88, 0.26, 17.13], [0.96, 14.93, 17.24], [2.84, 7.46, 17.24], [0.94, 6.0, 18.11], [2.86, 13.47, 18.11], [0.95, 13.27, 18.47], [2.85, 5.8, 18.47], [0.95, 9.02, 18.49], [2.85, 1.55, 18.49], [1.04, 11.6, 19.27], [2.76, 4.13, 19.27], [2.85, 6.71, 20.04], [0.95, 14.18, 20.04], [2.85, 2.46, 20.06], [0.95, 9.93, 20.06], [2.86, 9.73, 20.42], [0.94, 2.26, 20.42], [2.84, 0.79, 21.29], [0.96, 8.26, 21.29], [2.88, 7.99, 21.4], [0.92, 0.52, 21.4], [2.6, 12.51, 21.85], [1.21, 5.04, 21.85], [2.88, 3.58, 21.94], [0.92, 11.05, 21.94], [2.8, 6.43, 22.63], [1.0, 13.9, 22.63], [2.9, 8.91, 23.19], [0.9, 1.44, 23.19], [2.82, 11.75, 23.88], [0.98, 4.28, 23.88], [3.11, 2.83, 23.97], [0.69, 10.3, 23.97], [2.82, 7.34, 24.42], [0.98, 14.81, 24.42], [2.86, 14.44, 24.55], [0.95, 7.12, 24.58], [2.85, 5.58, 25.41], [0.94, 13.01, 25.35], [2.82, 12.82, 25.7], [0.98, 5.35, 25.73], [2.92, 8.52, 25.91], [1.05, 1.12, 25.77], [2.89, 11.12, 26.54], [0.82, 3.7, 26.35], [1.04, 6.29, 27.45], [2.69, 13.65, 27.35], [0.94, 2.04, 27.33], [2.84, 9.53, 27.33], [0.94, 9.31, 27.83], [2.83, 1.79, 27.73], [0.92, 0.54, 28.68], [2.85, 8.24, 29.01], [0.91, 7.59, 28.69], [2.73, 14.89, 28.56], [3.33, 4.81, 30.15], [0.45, 3.37, 28.76], [6.72, 10.36, 30.81], [2.38, 13.96, 30.26], [1.2, 6.98, 30.47], [0.19, 2.5, 30.75], [6.33, 13.51, 7.5], [4.7, 12.09, 7.38], [4.79, 0.03, 8.17], [6.69, 9.57, 8.6], [6.62, 12.54, 9.36], [4.5, 11.03, 9.19], [6.62, 8.24, 9.86], [4.74, 0.49, 9.94], [6.66, 0.28, 10.09], [4.74, 7.75, 9.78], [6.64, 6.33, 10.69], [4.75, 13.8, 10.93], [6.65, 13.6, 11.26], [4.75, 6.22, 11.21], [6.65, 9.29, 11.29], [4.76, 2.05, 10.95], [6.73, 11.91, 11.99], [4.71, 4.56, 11.96], [4.74, 7.16, 12.7], [6.65, 14.48, 12.82], [4.75, 2.81, 12.56], [6.64, 10.31, 12.82], [4.76, 10.12, 13.16], [6.65, 2.56, 13.0], [4.74, 1.19, 14.0], [6.67, 8.66, 14.0], [4.78, 8.39, 14.11], [6.62, 0.92, 14.11], [4.5, 12.9, 14.57], [6.91, 5.43, 14.57], [4.78, 3.97, 14.66], [6.62, 11.44, 14.66], [4.7, 6.82, 15.34], [6.7, 14.29, 15.34], [4.8, 9.3, 15.91], [6.6, 1.83, 15.91], [4.72, 12.15, 16.59], [6.68, 4.68, 16.59], [5.01, 3.22, 16.68], [6.4, 10.69, 16.68], [4.72, 7.73, 17.13], [6.68, 0.26, 17.13], [4.76, 14.93, 17.24], [6.64, 7.46, 17.24], [4.74, 6.0, 18.11], [6.66, 13.47, 18.11], [4.75, 13.27, 18.47], [6.65, 5.8, 18.47], [4.75, 9.02, 18.49], [6.65, 1.55, 18.49], [4.84, 11.6, 19.27], [6.56, 4.13, 19.27], [6.65, 6.71, 20.04], [4.75, 14.18, 20.04], [6.65, 2.46, 20.06], [4.75, 9.93, 20.06], [6.66, 9.73, 20.42], [4.74, 2.26, 20.42], [6.64, 0.79, 21.29], [4.76, 8.26, 21.29], [6.68, 7.99, 21.4], [4.72, 0.52, 21.4], [6.4, 12.51, 21.85], [5.01, 5.04, 21.85], [6.68, 3.58, 21.94], [4.72, 11.05, 21.94], [6.6, 6.43, 22.63], [4.8, 13.9, 22.63], [6.7, 8.91, 23.19], [4.7, 1.44, 23.19], [6.62, 11.75, 23.88], [4.78, 4.28, 23.88], [6.91, 2.83, 23.97], [4.5, 10.3, 23.97], [6.62, 7.34, 24.42], [4.78, 14.81, 24.42], [6.65, 14.55, 24.64], [4.74, 7.08, 24.55], [6.65, 5.69, 25.49], [4.76, 13.05, 25.47], [6.65, 12.8, 25.77], [4.74, 5.4, 25.74], [6.6, 8.57, 25.85], [4.59, 1.23, 25.69], [6.71, 11.12, 26.54], [4.98, 3.8, 26.53], [4.67, 6.45, 27.46], [6.8, 13.53, 27.46], [4.75, 1.96, 27.33], [6.65, 9.49, 27.31], [4.77, 9.39, 27.87], [6.63, 1.53, 27.46], [4.74, 0.21, 28.34], [6.67, 7.9, 28.76], [4.7, 7.72, 28.76], [6.62, 14.88, 28.55], [6.4, 4.68, 28.46], [5.01, 3.13, 28.95], [4.77, 7.88, 30.75], [6.87, 14.33, 30.42], [6.53, 5.36, 30.86], [4.16, 1.58, 30.58], [3.81, 0.48, 42.92], [7.47, 12.94, 42.92], [6.47, 0.48, 43.01], [4.82, 12.94, 43.02], [0.89, 0.48, 41.45], [2.8, 12.93, 41.45], [5.64, 11.69, 40.87], [5.64, 14.18, 40.87], [0.35, 12.93, 40.49], [3.33, 0.48, 40.49], [7.15, 0.49, 39.12], [4.14, 12.93, 39.12], [1.84, 11.69, 38.74], [1.84, 14.18, 38.74], [6.57, 12.94, 38.2], [4.71, 0.48, 38.2], [7.6, 0.44, 36.61], [3.73, 12.91, 36.6], [2.67, 0.48, 36.61], [1.02, 12.88, 36.61], [4.79, 0.46, 35.17], [6.57, 12.83, 35.06], [1.9, 11.62, 34.45], [1.86, 14.11, 34.5], [4.2, 12.97, 34.06], [7.21, 0.25, 34.08], [3.41, 0.41, 32.96], [0.37, 12.83, 32.81], [5.64, 11.71, 32.27], [5.81, 14.21, 32.01], [2.84, 12.95, 31.8], [1.05, 14.94, 31.49], [3.81, 5.46, 42.92], [7.47, 2.98, 42.92], [6.47, 5.46, 43.01], [4.82, 2.98, 43.02], [0.89, 5.46, 41.45], [2.8, 2.97, 41.45], [5.64, 1.73, 40.87], [5.64, 4.22, 40.87], [0.35, 2.97, 40.49], [3.33, 5.46, 40.49], [7.15, 5.47, 39.12], [4.14, 2.97, 39.12], [1.84, 1.73, 38.74], [1.84, 4.22, 38.74], [6.57, 2.98, 38.2], [4.71, 5.46, 38.2], [7.56, 5.48, 36.62], [3.66, 3.0, 36.67], [2.66, 5.53, 36.64], [0.98, 2.96, 36.64], [4.66, 5.51, 35.05], [6.42, 2.97, 35.29], [1.75, 1.72, 34.48], [1.85, 4.29, 34.6], [4.08, 2.99, 34.22], [7.06, 5.48, 34.11], [3.29, 5.59, 32.81], [0.15, 3.29, 33.22], [5.73, 1.73, 32.75], [5.51, 4.2, 32.26], [2.56, 3.06, 32.15], [0.7, 5.55, 31.73], [3.81, 10.44, 42.92], [7.47, 7.96, 42.92], [6.47, 10.45, 43.01], [4.82, 7.96, 43.02], [0.89, 10.44, 41.45], [2.8, 7.95, 41.45], [5.64, 6.71, 40.87], [5.64, 9.2, 40.87], [0.35, 7.95, 40.49], [3.33, 10.44, 40.49], [7.15, 10.45, 39.12], [4.14, 7.95, 39.12], [1.84, 6.71, 38.74], [1.84, 9.2, 38.74], [6.57, 7.96, 38.2], [4.71, 10.44, 38.2], [7.54, 10.43, 36.59], [3.71, 7.97, 36.56], [2.67, 10.43, 36.6], [0.99, 7.98, 36.61], [4.66, 10.45, 34.94], [6.46, 7.96, 35.12], [1.76, 6.76, 34.47], [1.82, 9.2, 34.41], [4.1, 7.96, 33.99], [7.09, 10.4, 34.06], [3.32, 10.36, 32.5], [0.18, 7.97, 32.83], [5.6, 6.68, 32.2], [5.67, 9.22, 32.02], [2.79, 7.88, 31.41], [0.76, 10.41, 31.82]], "relaxed_positions_A": [[2.53, 13.51, 7.5], [0.9, 12.09, 7.38], [0.99, 0.03, 8.17], [2.89, 9.57, 8.6], [2.82, 12.54, 9.36], [0.7, 11.03, 9.19], [2.82, 8.24, 9.86], [0.94, 0.49, 9.94], [2.86, 0.28, 10.09], [0.94, 7.75, 9.78], [2.84, 6.33, 10.69], [0.95, 13.8, 10.93], [2.84, 13.6, 11.26], [0.95, 6.22, 11.21], [2.84, 9.29, 11.29], [0.96, 2.05, 10.95], [2.93, 11.91, 11.99], [0.91, 4.56, 11.96], [0.94, 7.16, 12.7], [2.85, 14.48, 12.82], [0.95, 2.81, 12.56], [2.84, 10.31, 12.82], [0.96, 10.12, 13.16], [2.85, 2.56, 13.0], [0.94, 1.19, 14.0], [2.86, 8.66, 14.0], [0.98, 8.39, 14.11], [2.82, 0.92, 14.11], [0.69, 12.9, 14.57], [3.11, 5.43, 14.57], [0.98, 3.97, 14.66], [2.82, 11.44, 14.66], [0.9, 6.82, 15.34], [2.9, 14.29, 15.34], [1.0, 9.3, 15.91], [2.8, 1.83, 15.91], [0.92, 12.15, 16.59], [2.88, 4.68, 16.59], [1.21, 3.22, 16.68], [2.6, 10.69, 16.68], [0.92, 7.73, 17.13], [2.88, 0.26, 17.13], [0.96, 14.93, 17.24], [2.84, 7.46, 17.24], [0.94, 6.0, 18.11], [2.86, 13.47, 18.11], [0.95, 13.27, 18.47], [2.85, 5.8, 18.47], [0.95, 9.02, 18.49], [2.85, 1.55, 18.49], [1.04, 11.6, 19.27], [2.76, 4.13, 19.27], [2.85, 6.71, 20.04], [0.95, 14.18, 20.04], [2.85, 2.46, 20.06], [0.95, 9.93, 20.06], [2.86, 9.73, 20.42], [0.94, 2.26, 20.42], [2.84, 0.79, 21.29], [0.96, 8.26, 21.29], [2.88, 7.99, 21.4], [0.92, 0.52, 21.4], [2.6, 12.51, 21.85], [1.21, 5.04, 21.85], [2.88, 3.58, 21.94], [0.92, 11.05, 21.94], [2.8, 6.43, 22.63], [1.0, 13.9, 22.63], [2.9, 8.91, 23.19], [0.9, 1.44, 23.19], [2.82, 11.75, 23.88], [0.98, 4.28, 23.88], [3.11, 2.83, 23.97], [0.69, 10.3, 23.97], [2.82, 7.34, 24.42], [0.98, 14.81, 24.42], [2.86, 14.46, 24.5], [0.96, 7.06, 24.57], [2.85, 5.65, 25.49], [0.94, 13.01, 25.32], [2.83, 12.84, 25.69], [0.97, 5.43, 25.84], [2.87, 8.57, 25.83], [1.0, 1.09, 25.79], [2.98, 11.16, 26.49], [0.75, 3.74, 26.53], [1.02, 6.33, 27.53], [2.65, 13.67, 27.3], [0.87, 2.1, 27.42], [2.92, 9.55, 27.28], [1.02, 9.44, 27.84], [2.73, 1.78, 27.79], [0.8, 0.19, 28.79], [2.94, 8.22, 28.77], [1.05, 7.69, 28.74], [2.75, 14.88, 28.56], [3.39, 5.03, 30.23], [0.48, 2.99, 29.09], [6.62, 10.81, 31.01], [2.59, 13.8, 30.16], [1.41, 7.23, 30.54], [0.65, 1.56, 31.42], [6.33, 13.51, 7.5], [4.7, 12.09, 7.38], [4.79, 0.03, 8.17], [6.69, 9.57, 8.6], [6.62, 12.54, 9.36], [4.5, 11.03, 9.19], [6.62, 8.24, 9.86], [4.74, 0.49, 9.94], [6.66, 0.28, 10.09], [4.74, 7.75, 9.78], [6.64, 6.33, 10.69], [4.75, 13.8, 10.93], [6.65, 13.6, 11.26], [4.75, 6.22, 11.21], [6.65, 9.29, 11.29], [4.76, 2.05, 10.95], [6.73, 11.91, 11.99], [4.71, 4.56, 11.96], [4.74, 7.16, 12.7], [6.65, 14.48, 12.82], [4.75, 2.81, 12.56], [6.64, 10.31, 12.82], [4.76, 10.12, 13.16], [6.65, 2.56, 13.0], [4.74, 1.19, 14.0], [6.67, 8.66, 14.0], [4.78, 8.39, 14.11], [6.62, 0.92, 14.11], [4.5, 12.9, 14.57], [6.91, 5.43, 14.57], [4.78, 3.97, 14.66], [6.62, 11.44, 14.66], [4.7, 6.82, 15.34], [6.7, 14.29, 15.34], [4.8, 9.3, 15.91], [6.6, 1.83, 15.91], [4.72, 12.15, 16.59], [6.68, 4.68, 16.59], [5.01, 3.22, 16.68], [6.4, 10.69, 16.68], [4.72, 7.73, 17.13], [6.68, 0.26, 17.13], [4.76, 14.93, 17.24], [6.64, 7.46, 17.24], [4.74, 6.0, 18.11], [6.66, 13.47, 18.11], [4.75, 13.27, 18.47], [6.65, 5.8, 18.47], [4.75, 9.02, 18.49], [6.65, 1.55, 18.49], [4.84, 11.6, 19.27], [6.56, 4.13, 19.27], [6.65, 6.71, 20.04], [4.75, 14.18, 20.04], [6.65, 2.46, 20.06], [4.75, 9.93, 20.06], [6.66, 9.73, 20.42], [4.74, 2.26, 20.42], [6.64, 0.79, 21.29], [4.76, 8.26, 21.29], [6.68, 7.99, 21.4], [4.72, 0.52, 21.4], [6.4, 12.51, 21.85], [5.01, 5.04, 21.85], [6.68, 3.58, 21.94], [4.72, 11.05, 21.94], [6.6, 6.43, 22.63], [4.8, 13.9, 22.63], [6.7, 8.91, 23.19], [4.7, 1.44, 23.19], [6.62, 11.75, 23.88], [4.78, 4.28, 23.88], [6.91, 2.83, 23.97], [4.5, 10.3, 23.97], [6.62, 7.34, 24.42], [4.78, 14.81, 24.42], [6.65, 14.53, 24.59], [4.75, 7.1, 24.57], [6.66, 5.67, 25.5], [4.76, 13.06, 25.42], [6.65, 12.8, 25.7], [4.75, 5.48, 25.89], [6.74, 8.52, 25.86], [4.57, 1.21, 25.68], [6.75, 11.08, 26.4], [4.74, 3.77, 26.45], [4.82, 6.43, 27.51], [6.71, 13.46, 27.4], [4.66, 2.07, 27.3], [6.75, 9.52, 27.3], [4.86, 9.41, 27.81], [6.57, 1.55, 27.44], [4.63, 0.24, 28.28], [6.76, 8.04, 28.82], [4.83, 7.78, 28.8], [6.45, 14.85, 28.43], [6.7, 4.51, 28.79], [5.04, 3.17, 28.9], [4.76, 8.14, 30.8], [6.31, 14.11, 30.23], [6.65, 5.51, 30.91], [4.22, 1.71, 30.62], [3.83, 0.8, 43.06], [7.49, 13.26, 43.06], [6.49, 0.8, 43.16], [4.83, 13.25, 43.16], [0.91, 0.8, 41.59], [2.81, 13.25, 41.59], [5.66, 12.01, 41.01], [5.66, 14.5, 41.01], [0.37, 13.25, 40.64], [3.35, 0.8, 40.63], [7.17, 0.81, 39.27], [4.15, 13.25, 39.27], [1.86, 12.01, 38.88], [1.86, 14.5, 38.89], [6.59, 13.26, 38.34], [4.73, 0.8, 38.34], [7.62, 0.77, 36.78], [3.77, 13.23, 36.71], [2.7, 0.8, 36.74], [1.05, 13.22, 36.74], [4.83, 0.79, 35.32], [6.63, 13.22, 35.15], [1.93, 11.96, 34.55], [1.89, 14.44, 34.6], [4.27, 13.32, 34.16], [7.18, 0.68, 34.33], [3.51, 0.72, 33.08], [0.42, 13.19, 32.87], [5.72, 11.98, 32.32], [5.86, 14.53, 32.2], [2.87, 13.17, 31.92], [0.62, 13.86, 30.44], [3.83, 5.78, 43.06], [7.49, 3.3, 43.06], [6.49, 5.78, 43.16], [4.83, 3.29, 43.16], [0.91, 5.78, 41.59], [2.81, 3.29, 41.59], [5.66, 2.05, 41.01], [5.66, 4.54, 41.01], [0.37, 3.29, 40.64], [3.35, 5.78, 40.63], [7.17, 5.79, 39.27], [4.15, 3.29, 39.27], [1.86, 2.05, 38.88], [1.86, 4.54, 38.89], [6.59, 3.3, 38.34], [4.73, 5.78, 38.34], [7.57, 5.8, 36.75], [3.71, 3.33, 36.79], [2.68, 5.84, 36.76], [1.02, 3.28, 36.77], [4.71, 5.81, 35.2], [6.53, 3.27, 35.31], [1.79, 2.05, 34.6], [1.87, 4.58, 34.68], [4.15, 3.28, 34.33], [7.1, 5.78, 34.21], [3.35, 5.85, 32.94], [0.24, 3.59, 33.11], [5.76, 2.08, 32.8], [5.6, 4.53, 32.37], [2.7, 3.34, 32.24], [0.75, 5.89, 31.88], [3.83, 10.76, 43.06], [7.49, 8.28, 43.06], [6.49, 10.76, 43.16], [4.83, 8.27, 43.16], [0.91, 10.76, 41.59], [2.81, 8.27, 41.59], [5.66, 7.03, 41.01], [5.66, 9.52, 41.01], [0.37, 8.27, 40.64], [3.35, 10.76, 40.63], [7.17, 10.77, 39.27], [4.15, 8.27, 39.27], [1.86, 7.03, 38.88], [1.86, 9.52, 38.89], [6.59, 8.28, 38.34], [4.73, 10.76, 38.34], [7.56, 10.75, 36.71], [3.74, 8.29, 36.69], [2.69, 10.75, 36.73], [1.02, 8.28, 36.74], [4.69, 10.77, 35.1], [6.51, 8.26, 35.23], [1.8, 7.07, 34.55], [1.85, 9.51, 34.54], [4.15, 8.26, 34.1], [7.12, 10.72, 34.19], [3.36, 10.67, 32.67], [0.2, 8.28, 32.93], [5.6, 6.97, 32.25], [5.64, 9.48, 32.19], [2.89, 8.15, 31.73], [0.68, 10.76, 31.92]], "largest_force_eV_per_A": 0.113}, "notes_on_the_results": {"warnings": ["Bi₂Ti₄O₁₁'s bare levels, and so the dipole, are those of its partly filled plane, and may be far from a real surface's. So may the line-up, where the crystals hardly bond.", "The Fermi level has reached r²SCAN's own conduction band, whose carriers hold it back, so the barriers are less sure. The edges are read just behind the relaxed atoms.", "The joined cell has rearranged, moving an atom of O in Bi₂Ti₄O₁₁ by 5.2 Å and an atom of Ti in Ti₅Si₃ by 2.4 Å, and another search could end elsewhere.", "The crystals have begun to react or mix, and the values include that. These atoms have lost at least half of their shortest bonds to their own crystal, and are bonded to the other: 1 Bi of Bi₂Ti₄O₁₁ (from O to Ti), 1 O of Bi₂Ti₄O₁₁ (from Ti to Ti), 5 O of Bi₂Ti₄O₁₁ (from Bi to Ti), 1 Bi of Bi₂Ti₄O₁₁ (from O to Si) and 1 Ti of Ti₅Si₃ (from Si to O)."]}, "run_times": ["structure search with the learned potential PET-MAD and D3 (300 atoms): 1,251 s on 16 vCPUs (AMD EPYC).", "r²SCAN+rVV10 potentials and edges of a bulk crystal in our DFT code (34 atoms): 15 s on 16 vCPUs (AMD EPYC).", "HSE06 band edges of a bulk crystal in our DFT code (34 atoms): 14 s on 60 vCPUs (AMD EPYC).", "r²SCAN+rVV10 relaxation of a slab in our DFT code, 6 runs (96 to 300 atoms): 155 to 3,691 s each on 16 vCPUs (Intel Xeon).", "r²SCAN+rVV10 single point of a slab in our DFT code, 2 runs (300 atoms): 360 to 375 s each on 60 vCPUs (AMD EPYC).", "r²SCAN+rVV10 single point of a slab in our DFT code, 3 runs (96 to 204 atoms): 75 to 302 s each on 16 vCPUs (Intel Xeon)."]}